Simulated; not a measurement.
{"property": "local vibrational modes of a defect", "host": "wurtzite AlN", "formula": "AlN", "defect": "Si on a site of Al paired with a vacancy of N", "symbol": "Si_Al–v_N", "charge": "+1", "space_group_of_the_host": "P6_3mc", "series": ["Local modes of Si on a site of Al paired with another defect, in wurtzite AlN", "Local modes of Si_Al–v_N in wurtzite AlN, by charge", "Local modes of Si_Al–v_N(+1) across hosts"], "method": "Every value is calculated by DFT, and not measured, in the plane-wave PAW program VASP 6.6.1, and is in the meta-GGA r²SCAN unless it's under another method's name. The cell has 72 sites, on the lattice of r²SCAN in our DFT code, with one mean-value k-point, a cutoff of 500 eV and the PAW files Al, N_GW_new and Si. Its charge has a uniform background, and its forces no correction for that. Each run began with a rough one in PBEsol, from neutral atoms, whose mismatch in charge can set off a BRMIX warning there. The form and spin that it starts from were the lowest at this charge in HSE06, in a search of many sites, shapes and spins in our DFT code, on an earlier build, in which this charge is stable for some Fermi levels. That leaves out states whose carrier spreads into the host's bands. Such a search misses a lower form in about 4% of cases. r²SCAN relaxed that start, and moved the light atom (Si#1) by ±0.02 Å along three axes. The other force constants began as the perfect supercell's in r²SCAN, with guessed springs for new bonds. Those that a local mode needs were then calculated, by further moves along it, until at least 95% of it lay along calculated moves. That analysis is by our own code. To compare methods, the screened hybrid HSE06 and the GGAs PBEsol and RPBE were each set to relax the defect in that cell, and to move one light atom there along its stiffest axis. All keep that one lattice. Each method's own would change its values. There is no dispersion term, spin–orbit coupling, temperature or zero-point expansion of the lattice.", "lab_check": "For modes of heavier atoms, r²SCAN passed a check against 45 measured lines in semiconductors, with none in an oxide. It found no mode for one. Its harmonic values of the rest were 2.0% off on average and 9% at worst, and its changes between defects in one host were 8% off, with the right sign in 269 of the 270 that were over 3%. HSE06 was about 2% off, and PBEsol and RPBE 3 to 4% too low. Over both H and heavier atoms, 45 isotope shifts were 4.6% off. Most of the measured lines were read in abstracts, reviews and tables, and no mode in a gap of the host's bands was among them.", "known_error": "In 95 defects in oxides, nitrides and other crystals with wide gaps, a cell of about twice this size changed local modes by 0.5% on average and 2.6% at most, but for one that relaxed otherwise. A 2×2×2 k-mesh changed those of about 120 defects by 0.2% on average and 3% at most. Harder PAW files at 950 eV changed 115 defects' modes by 0.5% on average and 7% at most. Moving every atom changed three defects' by at most 0.2%. A mode near a band's edge can count as local in one cell and not in another, and one can be missed if it's weakly localised, above all in a gap, or if it lies mostly on a displaced neighbour. Under 1,000 cm⁻¹ HSE06's values, which come from its forces, are now and then rough. ", "definitions": "A local mode here lies outside the perfect crystal's phonon bands (over 1% above their top, or in a gap and 2.5% clear of them), and has at least 30% of its kinetic energy on the light atoms and their neighbours. The defect's other atoms may have modes of their own, which are given apart, and only where they were calculated and lie over 2% above the bands. The point group is that of the atoms within about 3 Å of the defect, to 0.05 Å. Modes that it makes degenerate are given as one, at their mean, since the cell's shape and its k-points can split them, and can lower the point group too. Wavenumbers are harmonic unless they're called anharmonic, and are for each element's commonest isotope. Whether a mode shows in infrared absorption or Raman scattering isn't calculated. A light atom's force constants and own wavenumbers are with every other atom held, along its three principal axes, and aren't lines of a spectrum. Its quartiles are those of the wavenumbers among which its kinetic energy along that axis is shared once all atoms move. Inside the host's bands these are rough, since they rest mostly on the perfect crystal's force constants, and are no sharp lines. A small v is a vacancy.", "structure_in_r²SCAN": {"shape": "One Si lies on a 4-fold site of Al, with 3 N at 1.80 Å. A 4-fold site of N is empty, 1.97 Å from the Si.", "point_group": "Cs", "atoms_Å": {"Si#1": "0.000 0.000 0.000", "N#2": "-0.016 1.694 -0.595", "N#3": "1.459 -0.863 -0.597", "N#4": "-0.008 -0.005 1.800"}, "largest_force_left_eV/Å": 0.008}, "electrons_in_r²SCAN": {"net_spin_μB": 1, "moments_in_the_atoms'_spheres_μB": {"Si#1": 0.19}, "least_gap_within_one_spin_at_the_k_point_eV": 1.68, "energies_of_other_net_spins_above_it_unrelaxed_eV": {"3 μB": 3.4}}, "top_of_the_host's_phonon_bands_in_r²SCAN": "898 cm⁻¹, from the force constants of a perfect cell of 160 sites. Those lack the long-range field of the longest longitudinal optical waves, which may lie higher, or in a gap. Without that field a gap among the optical bands can also close, and a mode in it then isn't listed.", "local_modes": "In r²SCAN none was found about Si#1, whose motion is shared among the host's own modes, or only weakly localised.", "light_atoms_in_r²SCAN": [{"atom": "Si#1", "neighbours_Å": {"N#2": 1.795, "N#3": 1.797, "N#4": 1.8}, "principal_axes": [{"axis": "-0.09 -0.53 0.84", "force_constant_eV/Å²": 22.5, "own_wavenumber_cm⁻¹": 468, "quartiles_cm⁻¹": [230, 360, 570]}, {"axis": "-0.58 0.71 0.39", "force_constant_eV/Å²": 22.2, "own_wavenumber_cm⁻¹": 465, "quartiles_cm⁻¹": [240, 340, 560]}, {"axis": "0.81 0.46 0.37", "force_constant_eV/Å²": 16.5, "own_wavenumber_cm⁻¹": 401, "quartiles_cm⁻¹": [280, 350, 440]}]}], "own_wavenumber_of_Si#1_along_its_stiffest_axis": {"by_method_cm⁻¹": {"r²SCAN": 468, "HSE06": 476, "PBEsol": 461, "RPBE": 462}, "methods'_range_as_%_of_their_mean": 3.2}, "bonds_by_method_Å": {"mean from Si#1 to N#2, N#3 and N#4": {"r²SCAN": 1.798, "HSE06": 1.792, "PBEsol": 1.8, "RPBE": 1.801}}, "host_crystal": {"primitive_cell_Å": ["3.1071 0.0000 0.0000", "-1.5536 2.6908 0.0000", "0.0000 0.0000 4.9789"], "supercell_matrices": {"72 sites": [[-3, -1, -1], [3, 1, -1], [0, -3, 1]]}}, "run_times": ["r²SCAN relaxation, force constants and local modes, in VASP, in the small cell (71 atoms): 811 s on 16 vCPUs (AMD EPYC).", "HSE06 relaxation and displacements, in VASP, in the small cell (71 atoms): 577 s on 32 vCPUs (AMD EPYC).", "PBEsol relaxation and displacements, in VASP, in the small cell (71 atoms): 184 s on 16 vCPUs (Intel Xeon).", "RPBE relaxation and displacements, in VASP, in the small cell (71 atoms): 609 s on 16 vCPUs (AMD EPYC).", "r²SCAN single point at another spin, in VASP, in the small cell (71 atoms): 79 s on 16 vCPUs (AMD EPYC)."]}